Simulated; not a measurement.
{"formula": "Mg3WIr4", "space_group": "P4/mmm", "property": "plasma frequency and Fermi velocity", "method": {"name": "r²SCAN", "program": "The DFT code and BoltzTraP2 26.3.1", "known_error": "In our tests on 28 metals, its plasma frequencies missed the measured ones by 13% in the median and were mostly too high, most of all in the magnets Fe and FeSn, at 1.7 and 2.6 times the measured."}, "notes": ["BoltzTraP2 interpolated the bands from 1056 irreducible k-points. The sums over the Fermi surface are at 300 K, without spin–orbit coupling. The plasma frequency is Drude's, unscreened. All electrons are taken to have one mean free path λ, which isn't calculated. Correlations that make electrons heavier are left out."], "structure": {"cell": {"a": 4.362, "c": 6.208}, "sites": [["Mg", "1a", 0, 0, 0], ["Mg", "1b", 0, 0, 0.5], ["Mg", "1c", 0.5, 0.5, 0], ["W", "1d", 0.5, 0.5, 0.5], ["Ir", "4i", 0, 0.5, 0.2579]], "relaxed_in": "r²SCAN", "starting_structure": "a guess, made by putting other elements into another crystal's structure, and relaxing or resizing it with learned potentials"}, "values": {"plasma_frequency_eV": 2.56, "rms_fermi_velocity_1e5_m_per_s": 4.78, "resistivity_times_mean_free_path_1e-16_ohm_m2": 43.1, "lowest_plasma_frequency_eV": 2.53, "highest_plasma_frequency_eV": 2.6, "resistivity_times_mean_free_path_along_best_axis_1e-16_ohm_m2": 40.7, "resistivity_times_mean_free_path_along_worst_axis_1e-16_ohm_m2": 44.5}, "ground_state": {"method": "r²SCAN", "program": "dft", "energy_above_hull_meV_per_atom": 0, "magnetic_order": "none"}, "notes_on_the_results": {"notes": ["The plasma frequency is 2.53 eV in the ab plane and 2.60 along c, with a root mean square of 2.56. On their own k-mesh, these sums have 0.16 states per eV and atom at the Fermi level.", "The resistivity times λ is 44.5 × 10⁻¹⁶ Ω m² in the ab plane and 40.7 along c, with a harmonic mean of 43.1."]}, "run_times": {"this_property": ["r²SCAN single point with band energies, 2 runs (8 atoms, 392 k-points): 13 s (bands at 75 k-points) and 20 s (bands at 168 k-points) on 4 vCPUs (AMD EPYC).", "r²SCAN single point with band energies, 5 runs (8 atoms, 392 k-points): from 8 s (bands at 396 k-points) to 27 s (bands at 1,056 k-points) on 16 vCPUs (AMD EPYC), summing to 66 s.", "BoltzTraP2, band interpolation and Boltzmann transport, 4 runs (8 atoms, 7 bands): from 10 s (75 irreducible k-points) to 15 s (1,056 irreducible k-points) on 4 vCPUs (Intel Xeon), summing to 45 s.", "Together these used 23 vCPU-minutes."]}}